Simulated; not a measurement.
{"series": "Ordered monolayers: R = octyl; bare Ag(111); 3.97 molecules per nm²", "what_changes": "the head", "about": "These values are gathered from the members' own records, and the series may have further members that aren't given here. A pair of members is compared in the methods that have both. The methods disagree on it if two put it in opposite orders, each by more than any stated margin, and it's otherwise too close to tell if one is within that margin. Signs are counted likewise. A percentage is null where the mean size is within the margin. Agreement between methods doesn't show that they're right.", "quantities": [{"quantity": "the energy of the equation, per molecule, in eV", "methods_and_checks": ["Plane-wave PAW DFT in VASP 6.6.1, at 0 K with no vibrations. rev-vdW-DF2 relaxed the structures, and r²SCAN+rVV10, optB88-vdW and BEEF-vdW are single points on those. These calculations missed our marks against measured monolayers, as their changes of work function are off by 69 to 87%, mostly too negative, and their energies are unchecked. A second, harder search of 55 random layers found a packing over 0.1 eV lower for 3 of them, by up to 0.3 eV (16%). It moved their changes of work function, which depend strongly on the packing, by about 0.14 eV (12%) on average, and by up to 1.6 eV."], "members": [{"member": "R–COOH → RCOO* + ½ H₂", "rev-vdW-DF2": -0.83, "r²SCAN+rVV10": -1.05, "optB88-vdW": -1.22, "BEEF-vdW": -0.56}, {"member": "R–C≡CH → RCC* + ½ H₂", "rev-vdW-DF2": -0.63, "r²SCAN+rVV10": -0.82, "optB88-vdW": -0.89, "BEEF-vdW": -0.12}, {"member": "R–NH₂ → RNH₂*", "note": "Not every molecule has a bond to the face, going by distances.", "rev-vdW-DF2": -1.07, "r²SCAN+rVV10": -1.15, "optB88-vdW": -1.35, "BEEF-vdW": -0.74}, {"member": "R–OH → RO* + ½ H₂", "rev-vdW-DF2": -0.34, "r²SCAN+rVV10": -0.5, "optB88-vdW": -0.66, "BEEF-vdW": 0.02}, {"member": "R–PO(OH)₂ → RPO₃* + H₂", "note": "This layer is overcrowded: in rev-vdW-DF2 that of 3.47 per nm², at -0.46 eV a molecule, is lower even per area.", "rev-vdW-DF2": -0.27, "r²SCAN+rVV10": -0.62, "optB88-vdW": -0.7, "BEEF-vdW": 0.14}, {"member": "R–PO(OH)₂ → RPO₃H* + ½ H₂", "rev-vdW-DF2": -1.7, "r²SCAN+rVV10": -2.0, "optB88-vdW": -2.12, "BEEF-vdW": -1.23}, {"member": "R–SH → RS* + ½ H₂", "rev-vdW-DF2": -1.28, "r²SCAN+rVV10": -1.46, "optB88-vdW": -1.56, "BEEF-vdW": -0.75}, {"member": "R–SO₃H → RSO₃* + ½ H₂", "rev-vdW-DF2": -1.38, "r²SCAN+rVV10": -1.69, "optB88-vdW": -1.79, "BEEF-vdW": -1.09}], "agreement": {"margin": 0.1, "all methods": {"on_each_member's_sign": {"agree": 6, "disagree": 1, "too_close_to_tell": 1}, "on_each_pair's_order": {"agree": 24, "disagree": 1, "too_close_to_tell": 3}}, "r²SCAN+rVV10 against rev-vdW-DF2": {"on_each_member's_sign": {"agree": 8, "disagree": 0}, "on_each_pair's_order": {"agree": 25, "disagree": 0, "too_close_to_tell": 3}, "mean_difference": -0.224, "mean_absolute_difference_as_percent_of_the_mean_size": 23.9, "mean_absolute_difference_in_changes_between_members_as_percent_of_their_mean_size": 17.4}, "optB88-vdW against rev-vdW-DF2": {"on_each_member's_sign": {"agree": 8, "disagree": 0}, "on_each_pair's_order": {"agree": 26, "disagree": 0, "too_close_to_tell": 2}, "mean_difference": -0.349, "mean_absolute_difference_as_percent_of_the_mean_size": 37.2, "mean_absolute_difference_in_changes_between_members_as_percent_of_their_mean_size": 13.5}, "BEEF-vdW against rev-vdW-DF2": {"on_each_member's_sign": {"agree": 6, "disagree": 1, "too_close_to_tell": 1}, "on_each_pair's_order": {"agree": 25, "disagree": 0, "too_close_to_tell": 3}, "mean_difference": 0.396, "mean_absolute_difference_as_percent_of_the_mean_size": 42.3, "mean_absolute_difference_in_changes_between_members_as_percent_of_their_mean_size": 19.5}}}, {"quantity": "the change of work function, in eV", "methods_and_checks": ["Plane-wave PAW DFT in VASP 6.6.1, at 0 K with no vibrations. rev-vdW-DF2 relaxed the structures, and r²SCAN+rVV10, optB88-vdW and BEEF-vdW are single points on those. These calculations missed our marks against measured monolayers, as their changes of work function are off by 69 to 87%, mostly too negative, and their energies are unchecked. A second, harder search of 55 random layers found a packing over 0.1 eV lower for 3 of them, by up to 0.3 eV (16%). It moved their changes of work function, which depend strongly on the packing, by about 0.14 eV (12%) on average, and by up to 1.6 eV."], "members": [{"member": "R–COOH → RCOO* + ½ H₂", "rev-vdW-DF2": -0.24, "r²SCAN+rVV10": -0.17, "optB88-vdW": -0.2, "BEEF-vdW": -0.02}, {"member": "R–C≡CH → RCC* + ½ H₂", "rev-vdW-DF2": -1.37, "r²SCAN+rVV10": -1.36, "optB88-vdW": -1.35, "BEEF-vdW": -1.2}, {"member": "R–NH₂ → RNH₂*", "note": "Not every molecule has a bond to the face, going by distances.", "rev-vdW-DF2": -1.68, "r²SCAN+rVV10": -1.68, "optB88-vdW": -1.7, "BEEF-vdW": -1.58}, {"member": "R–OH → RO* + ½ H₂", "rev-vdW-DF2": -0.79, "r²SCAN+rVV10": -0.72, "optB88-vdW": -0.79, "BEEF-vdW": -0.6}, {"member": "R–PO(OH)₂ → RPO₃* + H₂", "note": "This layer is overcrowded: in rev-vdW-DF2 that of 3.47 per nm², at -0.46 eV a molecule, is lower even per area.", "rev-vdW-DF2": 0.48, "r²SCAN+rVV10": 0.71, "optB88-vdW": 0.54, "BEEF-vdW": 0.79}, {"member": "R–PO(OH)₂ → RPO₃H* + ½ H₂", "rev-vdW-DF2": -0.55, "r²SCAN+rVV10": -0.5, "optB88-vdW": -0.52, "BEEF-vdW": -0.36}, {"member": "R–SH → RS* + ½ H₂", "rev-vdW-DF2": -0.78, "r²SCAN+rVV10": -0.71, "optB88-vdW": -0.72, "BEEF-vdW": -0.57}, {"member": "R–SO₃H → RSO₃* + ½ H₂", "rev-vdW-DF2": -1.04, "r²SCAN+rVV10": -0.99, "optB88-vdW": -0.99, "BEEF-vdW": -0.81}], "agreement": {"margin": 0.3, "all methods": {"on_each_member's_sign": {"agree": 7, "disagree": 0, "too_close_to_tell": 1}, "on_each_pair's_order": {"agree": 23, "disagree": 0, "too_close_to_tell": 5}}, "r²SCAN+rVV10 against rev-vdW-DF2": {"on_each_member's_sign": {"agree": 7, "disagree": 0, "too_close_to_tell": 1}, "on_each_pair's_order": {"agree": 23, "disagree": 0, "too_close_to_tell": 5}, "mean_difference": 0.0688, "mean_absolute_difference_as_percent_of_the_mean_size": 7.9, "mean_absolute_difference_in_changes_between_members_as_percent_of_their_mean_size": 8.9}, "optB88-vdW against rev-vdW-DF2": {"on_each_member's_sign": {"agree": 7, "disagree": 0, "too_close_to_tell": 1}, "on_each_pair's_order": {"agree": 23, "disagree": 0, "too_close_to_tell": 5}, "mean_difference": 0.03, "mean_absolute_difference_as_percent_of_the_mean_size": 4.0, "mean_absolute_difference_in_changes_between_members_as_percent_of_their_mean_size": 4.3}, "BEEF-vdW against rev-vdW-DF2": {"on_each_member's_sign": {"agree": 7, "disagree": 0, "too_close_to_tell": 1}, "on_each_pair's_order": {"agree": 23, "disagree": 0, "too_close_to_tell": 5}, "mean_difference": 0.203, "mean_absolute_difference_as_percent_of_the_mean_size": 23.4, "mean_absolute_difference_in_changes_between_members_as_percent_of_their_mean_size": 8.4}}}]}